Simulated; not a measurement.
{"material": "I4/mmm TiGa₃(112) on Pnma NaMgF₃(010)", "family": "metals on semiconductors and insulators", "design": {"substrate": "NaMgF3", "film": "TiGa3", "fit": 1}, "method": "One abrupt interface between two stoichiometric slabs in vacuum, at 0 K, with the film strained to the substrate. Indices are on the axes of each space group's standard setting. Each crystal was relaxed beforehand in r²SCAN+rVV10 in VASP. The learned potential PET-MAD ranked its faces and endings, and with D3 chose the arrangement, and but for magnetic metals and some other magnets set the film's thinning and inner displacements and each slab's far face, which DFT holds as they are. r²SCAN+rVV10 in our DFT code (PAW, 480 eV, dipole correction) relaxed up to 6 Å on each side of the interface, and the same atoms of each slab alone, for up to three pairs of endings. The values are those of the pair with the highest work of separation less the cost of its two cuts, which is the potential's less what the bare slabs gain in DFT. Band edges are those of the unstrained bulk crystals in HSE06, plus any spin–orbit shift from r²SCAN in VASP, lined up by the atoms' potentials in each slab's middle, and followed to the interface along any field there.", "check_against_measurements": {"summary": "The barriers were compared with published measurements on 249 pairs, whatever face was measured and with a pair's two barriers related by its measured gap, and were 0.45 eV off for electrons and 0.53 for holes (root mean square), with the largest misses on wide gaps. Their differences between two substrates under one metal beat predicting none, though for electrons only narrowly without the gaps of over 5 eV, but those between two metals on one substrate didn't: they were 0.44 eV off against 0.38, though 70% of those measured at 0.2 eV or more had the right sign. The works were compared with those of 62 pairs, mostly from liquid drops on ceramics or glass and then raised by 28% (the median by which the solid metals' calculated surface energies exceed their liquids' measured surface tensions), and were 0.76 J/m² too high on average, most of all on nitrides, SiC and diamond, and their differences were worse than predicting none (1.04 against 0.54 J/m²). The dipole is unchecked. Where two metals' barriers were calculated to differ by 0.65 eV or more, the measured difference was typically a third of that, so a ranking of metals is the calculation's, and may not hold in real contacts. The 25 electron barriers that were calculated at 0.6 eV or less, with 1.5 eV or more for holes, were 0.5 eV too low on average. About a fifth of the library was added after this comparison: most of its magnets, ordered alloys and semimetals, every crystal of over 24 atoms, and those with Pr, Nd or a noble gas. Eleven electron barriers with those metals, seven of them Cr's, were then 0.77 eV off, or 0.43 without Cr on BN, which was 2.2 eV too low. Three more were stopped unfinished.", "properties": {"electron barrier": {"bar": "missed, with an error in a change of substrate of 0.63 eV, against a bar of 0.40 and 1.31 for predicting no change", "least_change_taken_as_resolved": "0.65 eV"}, "hole barrier": {"bar": "missed, with an error in a change of substrate of 0.80 eV, against a bar of 0.40 and 1.71 for predicting no change", "least_change_taken_as_resolved": "0.8 eV"}}, "failed": {"a barrier's change between two metals on one substrate": "an error of 0.44 eV, against a bar of 0.40 and 0.38 for predicting no change", "work of separation": "an error in a change of 1.04 J/m², against a bar of 0.45 and 0.54 for predicting no change"}}, "known_limit": "Against measurements of liquid metals on crystals with a gap, this method's works of separation did worse than predicting no change. They are those of ideal, clean faces, and can be many times the measured ones, above all on diamond, SiC and nitrides.", "warnings": ["Nothing tests how far the two crystals would react in time, or whether this interface could be grown. Other faces, endings or oxygen contents can give very different values."], "substrate": {"formula": "NaMgF3", "space_group": "Pnma", "lattice_lengths_A": [5.442, 7.553, 5.269], "face": "(010)", "cells_in_the_ending": 1, "outer_planes_before_relaxing": "F₂, Mg₂ at 0.4 Å, F₂ at 0.8 Å, Na₂F₂ at 2.3 Å", "on_the_relaxed_bare_face": "each element's outermost atom lies at a depth of 0.0 Å for F, 0.5 Å for Mg and 2.2 Å for Na", "hse06_gap_eV": 9.61, "r2scan_rvv10_gap_without_spin_orbit_coupling_eV": 8.16, "spin_orbit_coupling_included": false, "bare_ionisation_energy_eV": 9.77, "bare_electron_affinity_eV": 0.16}, "film": {"formula": "TiGa3", "space_group": "I4/mmm", "lattice_lengths_A": [3.751, 3.751, 8.709], "face": "(112)", "cells_in_the_ending": 1, "outer_planes_before_relaxing": "TiGa₃, TiGa₃ at 2.3 Å", "on_the_relaxed_bare_face": "each element's outermost atom lies at a depth of 0.0 Å for Ga and 0.3 Å for Ti", "note": "The lattice lengths are the unstrained crystal's, and the bare levels the strained film's.", "bare_work_function_eV": 4.04}, "fit": "1 cell of TiGa₃(112) on 1 of NaMgF₃(010), with [11-1] along [001], in 28.7 Å² and 74 atoms; the film is strained by +3.3% and +2.6% in the plane and −1.1% along its normal", "values": {"electron_barrier_eV": 3.06, "hole_barrier_eV": 6.55, "work_of_separation_J_per_m2": 0.83, "shortest_distance_across_A": 2.1, "interface_dipole_eV": 0.83}, "standard_errors": {}, "definitions": {"electron_barrier_eV": "The substrate's conduction edge less the Fermi level.", "hole_barrier_eV": "The Fermi level less the substrate's valence edge.", "work_of_separation_J_per_m2": "The energy to part the interface into two relaxed slabs, with the film still strained.", "shortest_distance_across_A": "The shortest distance between an atom of the substrate and one of the film.", "interface_dipole_eV": "How far joining raises the film's levels against the substrate's, from where a common vacuum level puts them."}, "search": ["the learned potential PET-MAD, with D3's dispersion, relaxed 32 placings of 2 pairs of endings, and has a work of separation of 0.92 J/m² for this one", "NaMgF₃ ends, before relaxing and in one cell of its face, in F₂, Mg₂ at 0.4 Å, F₂ at 0.8 Å, Na₂F₂ at 2.3 Å", "TiGa₃ ends, before relaxing and in one cell of its face, in TiGa₃, TiGa₃ at 2.3 Å"], "other_endings": ["in the same DFT with NaMgF₃ ending in Na₂F₂, F₂ at 1.5 Å, Mg₂ at 1.9 Å, F₂ at 2.3 Å, which ranks 0.20 J/m² behind: electron barrier 2.36 eV, hole barrier 7.25 eV, dipole +2.07 eV and work of separation 0.63 J/m², with a bare ionisation energy of 9.22 eV for NaMgF₃ and Ti–F nearest across (its joined cell's furthest atom, of Ga, moved 0.52 Å)"], "bonding": "shortest distance across 2.10 Å (Ti–F, the film's atom first); contacts within 1.17 times their covalent radii and 0.7 Å of both atoms' shortest: Ti–F 3.5 per nm² at 2.10 Å, Ga–Mg 3.5 per nm² at 3.00 Å", "structure": {"cell_A": [[5.269, 0.0, 0.0], [0.0, 5.442, 0.0], [0.0, 0.0, 44.8]], "symbols": "Na Na F F F F Mg Mg F F Na Na F F F F Mg Mg F F Na Na F F F F Mg Mg F F Na Na F F F F Mg Mg F F Na Na F F F F Mg Mg F F Ti Ga Ga Ga Ti Ga Ga Ga Ti Ga Ga Ga Ti Ga Ga Ga Ti Ga Ga Ga Ti Ga Ga Ga", "substrate_atoms": 50, "positions_from_the_learned_potential_A": [[2.7, 0.33, 7.03], [5.2, 3.05, 7.02], [3.04, 2.55, 6.85], [4.86, 5.27, 6.85], [1.02, 1.64, 8.4], [1.61, 4.36, 8.4], [0.01, 0.01, 8.75], [2.62, 2.73, 8.75], [4.24, 3.81, 9.13], [3.67, 1.09, 9.13], [2.71, 5.14, 10.68], [5.19, 2.42, 10.68], [2.13, 2.89, 10.66], [0.5, 0.17, 10.66], [3.68, 1.1, 12.19], [4.22, 3.82, 12.19], [2.63, 2.72, 12.57], [0.0, 0.0, 12.57], [1.59, 4.34, 12.95], [1.05, 1.62, 12.95], [2.56, 0.3, 14.45], [0.07, 3.02, 14.45], [3.14, 2.55, 14.45], [4.76, 5.27, 14.45], [1.05, 1.62, 15.96], [1.59, 4.34, 15.96], [0.0, 0.0, 16.34], [2.63, 2.72, 16.34], [4.22, 3.82, 16.72], [3.68, 1.1, 16.72], [2.71, 5.15, 18.23], [5.19, 2.43, 18.23], [2.13, 2.89, 18.23], [0.51, 0.17, 18.23], [3.69, 1.09, 19.79], [4.23, 3.81, 19.75], [2.64, 2.72, 20.12], [0.0, 5.43, 20.12], [1.57, 4.32, 20.53], [1.08, 1.59, 20.53], [2.54, 0.31, 22.02], [0.1, 2.99, 21.95], [3.17, 2.63, 22.04], [4.72, 5.22, 22.05], [1.09, 1.58, 23.5], [1.49, 4.29, 23.54], [5.25, 0.04, 23.91], [2.61, 2.75, 23.91], [4.13, 3.91, 24.6], [3.69, 1.16, 24.2], [2.22, 1.16, 37.67], [1.79, 3.88, 37.95], [4.74, 2.44, 37.82], [4.74, 5.34, 37.82], [3.54, 3.88, 35.72], [3.58, 1.16, 35.52], [0.96, 5.26, 35.59], [0.96, 2.51, 35.59], [5.03, 1.17, 33.38], [5.03, 3.89, 33.38], [2.4, 2.54, 33.38], [2.4, 5.24, 33.38], [1.22, 3.88, 31.16], [1.23, 1.16, 31.13], [3.85, 5.27, 31.15], [3.85, 2.5, 31.14], [2.69, 1.14, 28.87], [2.73, 3.87, 28.97], [0.08, 2.55, 28.92], [0.04, 5.21, 28.95], [4.09, 3.92, 26.69], [4.39, 1.21, 26.62], [1.48, 5.22, 26.75], [1.56, 2.59, 26.73]], "relaxed_positions_A": [[2.7, 0.33, 7.03], [5.2, 3.05, 7.02], [3.04, 2.55, 6.85], [4.86, 5.27, 6.85], [1.02, 1.64, 8.4], [1.61, 4.36, 8.4], [0.01, 0.01, 8.75], [2.62, 2.73, 8.75], [4.24, 3.81, 9.13], [3.67, 1.09, 9.13], [2.71, 5.14, 10.68], [5.19, 2.42, 10.68], [2.13, 2.89, 10.66], [0.5, 0.17, 10.66], [3.68, 1.1, 12.19], [4.22, 3.82, 12.19], [2.63, 2.72, 12.57], [0.0, 0.0, 12.57], [1.59, 4.34, 12.95], [1.05, 1.62, 12.95], [2.56, 0.3, 14.45], [0.07, 3.02, 14.45], [3.14, 2.55, 14.45], [4.76, 5.27, 14.45], [1.05, 1.62, 15.96], [1.59, 4.34, 15.96], [0.0, 0.0, 16.34], [2.63, 2.72, 16.34], [4.22, 3.82, 16.72], [3.68, 1.1, 16.72], [2.71, 5.15, 18.23], [5.19, 2.43, 18.23], [2.13, 2.89, 18.23], [0.51, 0.17, 18.23], [3.69, 1.11, 19.77], [4.22, 3.82, 19.72], [2.64, 2.73, 20.13], [-0.0, 5.44, 20.13], [1.58, 4.35, 20.51], [1.06, 1.61, 20.52], [2.54, 0.3, 22.08], [0.1, 2.99, 22.0], [3.15, 2.66, 22.04], [4.72, 5.21, 22.03], [1.08, 1.56, 23.48], [1.45, 4.27, 23.53], [5.22, 0.04, 23.91], [2.59, 2.74, 23.93], [4.1, 3.91, 24.61], [3.66, 1.14, 24.13], [2.25, 1.14, 37.7], [1.82, 3.87, 37.98], [4.77, 2.42, 37.85], [4.77, 5.32, 37.85], [3.57, 3.87, 35.75], [3.61, 1.15, 35.55], [0.99, 5.25, 35.62], [0.99, 2.49, 35.62], [5.06, 1.15, 33.41], [5.06, 3.87, 33.41], [2.43, 2.52, 33.41], [2.43, 5.22, 33.41], [1.25, 3.86, 31.19], [1.27, 1.14, 31.16], [3.87, 5.26, 31.18], [3.88, 2.49, 31.18], [2.72, 1.12, 28.83], [2.71, 3.84, 28.98], [0.1, 2.54, 28.99], [0.06, 5.19, 29.0], [4.13, 3.89, 26.71], [4.51, 1.18, 26.72], [1.49, 5.16, 26.79], [1.57, 2.57, 26.75]], "largest_force_eV_per_A": 0.009}, "run_times": ["structure search with the learned potential PET-MAD and D3 (74 atoms): 152 s on 16 vCPUs (AMD EPYC).", "r²SCAN+rVV10 potentials and edges of a bulk crystal in our DFT code (20 atoms): 5 s on 16 vCPUs (AMD EPYC).", "HSE06 band edges of a bulk crystal in our DFT code (20 atoms): 13 s on 16 vCPUs (AMD EPYC).", "r²SCAN+rVV10 relaxation of a slab in our DFT code, 5 runs (24 to 74 atoms): 56 to 368 s each on 16 vCPUs (AMD EPYC, Intel Xeon).", "r²SCAN+rVV10 single point of a slab in our DFT code, 5 runs (24 to 74 atoms): 28 to 185 s each on 16 vCPUs (Intel Xeon)."]}